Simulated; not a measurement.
{"property": "binding of a point defect to a dislocation", "host": "Au", "host_structure": "fcc", "dislocation": "1/2⟨110⟩ edge dislocation", "burgers_vector": "1/2⟨110⟩, 2.89 Å long", "line": "⟨112⟩", "glide_plane": "{111}", "defect": "Mo in place of Au", "series": ["Substitutes for Au, and its vacancy, at the 1/2⟨110⟩ edge dislocation in Au, by defect", "Mo in place of Au at the dislocations of Au, by dislocation", "Substitutional Mo at the 1/2⟨110⟩ edge dislocation in fcc elements, by host"], "definition": "The defect's energy in the perfect crystal less that at its best place found at the core, each over the same cell without it, so that a positive value means attraction. The defect is defined by the atoms added and removed, and may take any shape.", "cell": "A periodic cell of 744 atoms, 10.0 Å long along the line, has two straight dislocations of opposite sign. Each lies 26 Å from the nearest other, and the cell was strained to cancel its mean normal stresses across the line, which leaves shear stresses of up to 0.5 GPa. Like dislocations repeat every 45 Å on a glide plane, which makes a split or spread core narrower than a lone one. One dislocation takes the defect.", "method": "Plane-wave PAW DFT in our DFT code, at 0 K, with no vibrations or spin–orbit coupling. Every run has a cutoff of 330 eV (the middle of its fade, and below the program's default for many elements), with our DFT code's larger frozen core for Au, and Gaussian smearing of 0.25 eV. PBEsol relaxed the structures, at its own lattice. The values in r²SCAN and RPBE are single points on those, scaled to each one's own volume. Each supercell's energy follows our DFT code's search for lower electronic states, magnetic ones included. The reference is a perfect supercell of 288 atoms with the same length along the line. Forces are under 0.02 eV/Å, with the atoms over 12 Å across the line from the defect held, on a 1×1×2 k-mesh that is shifted by a quarter step. Half-shifted meshes of 2×2×6 and 3×3×6 in the two cells, run from the same moments with no new search, change PBEsol's binding by -0.05 eV, which is added to each method's value. They also decide between places within 0.08 eV.", "search": "At the core the learned potential PET-MAD made 38 relaxations, from unlike sites and from random leaps. DFT relaxed 6 structures: the lowest of those and some sites picked for their strain or bonding. The perfect crystal was searched likewise, with 1 in DFT.", "known_errors": "This kind of calculation narrowly missed its check against measurements. r²SCAN gave 9 of 13 bindings within a factor of 1.5 (median error 18%), while H in Al, N in Fe, O in Ta and Ag in Al were 36 to 70% too weak. Differences between like cases had 13 of 16 signs right, but a median error of 53%, where 50% was allowed. That covers only the hosts Al, Fe, Ni, Cu, Ag, Ta and W. In a test with embedded-atom potentials, this cell bound a vacancy 16% more strongly in Al and 26% more strongly in Cu than a cell over twice as wide. In 5 DFT repeats, a line at least half as long again changed the binding by 0.015 eV (3%) on average. In 11 random cases, a search twice as wide and from another seed changed none by over 0.03 eV (3%). On nine bindings in Al, Cu, Mo and W, eight of them in smaller cells, r²SCAN in VASP differed by 0.012 eV (2%) on average, and by at most 0.035 eV (9%). On 27 in Al, Nb and Ta it differed by 0.029 eV (4%) on average, and most for Fe, whose moments differed too: by 0.12 eV (14%) in Ta, and by 0.23 eV in Nb, where our DFT code found no binding. In 58 tests of r²SCAN, PBEsol and RPBE on small cells, these settings gave forces within 0.5% of those at 600 eV with the default cores.", "doubts": ["Some of these results are doubtful; see the notes after them."], "binding_energy_eV": {"PBEsol": -0.05, "r²SCAN": -0.07, "RPBE": -0.05}, "agreement": "All find repulsion. They span 0.02 eV, or 35% of their mean size.", "by_place": {"about": "PBEsol's binding at each unlike place that it relaxed, on the relaxations' mesh, plus the finer meshes' change of the best place's binding. So the other rows can be 0.1 eV off.", "columns": ["x from the core's middle (Å)", "y", "the clean site's volume (% over the crystal's)", "nearest atoms", "binding (eV)"], "rows": [[0.0, -0.9, -1.0, "12 Au at 2.74–2.94 Å", -0.05], [15.3, -0.4, 0.0, "12 Au at 2.82–2.87 Å", 0.02, "between the dislocations"], [-1.4, -0.9, -1.1, "12 Au at 2.73–3.03 Å", -0.06], [-5.5, -0.9, -1.3, "11 Au at 2.73–2.87 Å", -0.08], [-4.2, -0.9, -1.4, "11 Au at 2.74–2.89 Å", -0.1], [-4.7, 1.5, 5.3, "13 Au at 2.76–3.39 Å", -0.2]]}, "structures_in_PBEsol": {"about": "Of the main states. Atoms are given in Å from the guest, with z along the line, and at the core y normal to {111}. The crystal's nearest neighbours are 2.89 Å apart. A Löwdin charge depends on its basis, and suits only a comparison of the two places.", "clean_core": {"atoms_unlike_the_crystal's_by_common_neighbour_analysis_in_5.00_ang_of_line": {"hcp": 10, "other": 9}}, "at_the_core": {"ang_from_the_core's_middle": 0.9, "side": "the extra half-plane's (compressed)", "clean_site's_Voronoi_volume_percent_over_the_crystal's": -1.0, "nearest_atoms": "12 Au at 2.74–2.94 Å", "ang_off_its_site": 0.06, "host_atoms_that_moved_over_0.3_bonds": 0, "Lowdin_charge_e": -0.17, "moment_added_to_the_cell_muB": 0.0, "atoms": ["Mo 0.00 0.00 0.00", "Au -2.74 0.02 0.04", "Au 2.74 0.02 0.04", "Au 0.00 2.36 1.52", "Au -1.36 0.02 -2.47", "Au 1.38 0.03 2.47", "Au 1.37 0.02 -2.47", "Au -1.37 0.03 2.47", "Au 1.39 -2.37 -0.74", "Au -1.39 -2.37 -0.74", "Au 0.00 -2.37 1.71", "Au 1.46 2.36 -0.95", "Au -1.47 2.36 -0.95", "Au 0.00 -2.42 -3.27", "Au 2.81 -2.43 1.79", "Au -2.82 -2.42 1.80", "Au 3.16 2.41 1.46", "Au -3.17 2.42 1.45", "Au -0.01 2.40 -3.52"]}, "in_the_perfect_crystal": {"nearest_atoms": "12 Au at 2.84–2.85 Å", "ang_off_its_site": 0.0, "host_atoms_that_moved_over_0.3_bonds": 0, "Lowdin_charge_e": -0.15, "moment_added_to_the_cell_muB": 0.0, "atoms": ["Mo 0.00 0.00 0.00", "Au 0.00 2.32 -1.63", "Au 0.00 -2.32 1.63", "Au -1.42 2.32 0.83", "Au 1.42 -2.32 -0.83", "Au 2.84 0.00 0.00", "Au -1.42 -0.01 2.47", "Au -2.85 0.00 0.00", "Au -1.42 -2.32 -0.83", "Au 1.42 0.00 -2.47", "Au 1.42 0.00 2.47", "Au -1.42 0.00 -2.47", "Au 1.43 2.32 0.83", "Au 2.91 -2.37 1.67", "Au -2.91 2.37 -1.67", "Au -2.91 -2.38 1.67", "Au 2.91 2.37 -1.68", "Au 0.00 2.37 3.36", "Au 0.00 -2.37 -3.37"]}}, "notes_on_the_results": {"doubts": ["The defect's moment at the core is 2.6 μB in r²SCAN and 2.1 μB in RPBE, but its structure was relaxed with 0.0.", "The defect's moment in the perfect crystal is 2.7 μB in r²SCAN and 2.2 μB in RPBE, but its structure was relaxed with 0.0.", "The defect is hardly bound or is repelled, so the value is only that of the best place tried, 1 Å from the core's middle, and would tend to zero farther out."]}, "run_times": ["PBEsol relaxation of the host alone in the dipole's cell, with a search for lower electronic states, in our DFT code (744 atoms): 308 s on one H100.", "a search of a defect's sites and shapes, with the learned potential PET-MAD, 2 runs (288 to 744 atoms): 194 to 236 s each on 16 vCPUs (AMD EPYC).", "PBEsol relaxation of the defect in the dipole's cell, with a search for lower electronic states, in our DFT code, 6 runs (744 atoms): 345 to 581 s each on one H100.", "PBEsol single point of the host alone in the dipole's cell, on a finer mesh, in our DFT code (744 atoms): 249 s on one H100.", "PBEsol single point of the defect in the dipole's cell, on a finer mesh, in our DFT code, 3 runs (744 atoms): 181 to 301 s each on one H100.", "r²SCAN single point of the defect in the dipole's cell, with a search for lower electronic states, in our DFT code (744 atoms): 425 s on one H100.", "r²SCAN single point of the host alone in the dipole's cell, with a search for lower electronic states, in our DFT code (744 atoms): 338 s on one H100.", "RPBE single point of the defect in the dipole's cell, with a search for lower electronic states, in our DFT code (744 atoms): 283 s on one H100.", "RPBE single point of the host alone in the dipole's cell, with a search for lower electronic states, in our DFT code (744 atoms): 200 s on one H100.", "PBEsol relaxation of the host alone in the perfect supercell, with a search for lower electronic states, in our DFT code (288 atoms): 30 s on one H100.", "PBEsol relaxation of the defect in the perfect supercell, with a search for lower electronic states, in our DFT code (288 atoms): 56 s on one H100.", "PBEsol single point of the host alone in the perfect supercell, on a finer mesh, in our DFT code (288 atoms): 30 s on one H100.", "PBEsol single point of the defect in the perfect supercell, on a finer mesh, in our DFT code (288 atoms): 36 s on one H100.", "r²SCAN single point of the defect in the perfect supercell, with a search for lower electronic states, in our DFT code (288 atoms): 52 s on one H100.", "r²SCAN single point of the host alone in the perfect supercell, with a search for lower electronic states, in our DFT code (288 atoms): 42 s on one H100.", "RPBE single point of the defect in the perfect supercell, with a search for lower electronic states, in our DFT code (288 atoms): 40 s on one H100.", "RPBE single point of the host alone in the perfect supercell, with a search for lower electronic states, in our DFT code (288 atoms): 31 s on one H100."]}